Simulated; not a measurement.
{"formula": "Lu6RuO12", "space_group": "R-3", "property": "orbital make-up of the electronic states", "method": {"name": "r²SCAN, with Löwdin's projections of the states", "program": "our DFT code", "known_error": "In our tests on 61 crystals, our DFT code and VASP agreed within 0.05 eV on a centre and 1 point on a share nine times in ten, but another choice of orbitals often changes a share by 10 to 60% of itself, and typically moves a centre by 0.1 eV, or by 0.3 for an early metal's d and 0.7 for a metal's p."}, "notes": ["Our DFT code projects the states on free atoms' orbitals, made orthogonal by Löwdin's method, and our own script averages over energy, so counts and shares are approximate.", "A shell's centre is the mean energy of the middle 80% of its filled states, over all its element's atoms, and its marks are the means around their 10% and 90% points. Its count includes its share of the bonds, so a formally empty shell has one too.", "What a shell has below the lowest energy that is counted, as in the 2s bands of N, O and F, is left out, so its count can be short.", "Energies are from the Fermi level, and states are counted down to −12 eV. A shell may have gaps between its marks, so its centre is a mean and needn't be a level. Weight in a distant band can pull a mark far out, and the centre too.", "Densities of states are of both spins, and are converged to about 5%, except beside narrow peaks and in dips. Those at the Fermi level are averaged over about 0.1 eV, so beside a steep edge they take in its tail.", "The rest of the states lies in shells that aren't named, such as most elements' outer s, or in no orbital, as between the atoms. Most metals' empty p shells aren't projected on, so their neighbours' counts and shares take in part of that weight.", "The d shell of Lu is wide enough to take in part of the neighbours' states, so its weight in the filled states and at the Fermi level can be too high.", "r²SCAN puts Lu's filled 4f levels too high, so their centre is too shallow.", "These states are calculated without spin–orbit coupling, which would split Lu 4f.", "The remaining notes are on the crystal's structure and ground state.", "Without a U, r²SCAN can turn an insulating oxide or halide with moments into a metal.", "r²SCAN can give a metal moments that are too large, or that the real one lacks, and can choose the wrong order."], "caution": "The crystal's structure or ground state is in some doubt; see the notes after the results.", "structure": {"cell": {"a": 9.555, "c": 9.088}, "sites": [["Lu", "18f", 0.0436, 0.2567, 0.6453], ["Ru", "3a", 0, 0, 0], ["O", "18f", 0.0326, 0.2217, 0.3992], ["O", "18f", 0.0392, 0.1895, 0.8875]], "relaxed_in": "r²SCAN", "starting_structure": "a guess, made by putting other elements into another crystal's structure, and relaxing or resizing it with learned potentials"}, "values": {"filled_shells": {"Lu 5d": {"electrons_per_atom": 1.2, "centre_eV": -2.9, "lower_mark_eV": -4.5, "upper_mark_eV": -1.1}, "Lu 4f": {"electrons_per_atom": 14.0, "centre_eV": -1.91, "lower_mark_eV": -2.4, "upper_mark_eV": -1.4}, "Ru 4d": {"electrons_per_atom": 5.4, "centre_eV": -4.37, "lower_mark_eV": -5.8, "upper_mark_eV": -0.4}, "O 2p": {"electrons_per_atom": 4.9, "centre_eV": -2.39, "lower_mark_eV": -4.5, "upper_mark_eV": -0.6}}, "states_at_the_fermi_level_per_eV_per_atom": 0.49, "mean_states_per_eV_per_atom_in_ranges_from_the_fermi_level": {"−1.5 to 0 eV": 1.1, "−0.3 to 0 eV": 0.7, "0 to 0.3 eV": 0.19, "0 to 1.5 eV": 0.13}, "shares_at_the_fermi_level_percent": {"O 2p": 65, "Ru 4d": 20, "Lu 4f": 10, "Lu 5d": 2, "the rest": 3}, "states_at_the_fermi_level_per_eV_per_atom_of_its_element": {"Lu 5d": 0.037, "Lu 4f": 0.15, "Ru 4d": 1.91, "O 2p": 0.5}}, "ground_state": {"method": "r²SCAN", "program": "our DFT code", "energy_above_hull_meV_per_atom": 3, "magnetic_order": "ferromagnetic"}, "notes_on_the_results": {"notes": ["Within 1.5 eV of the Fermi level the density of states, per eV and atom and averaged over about 0.1 eV, is highest (1.83) at the lower end of that range. Unaveraged, it is under 0.002, as in a gap or a very light band, from about +0.13 to +1.23 eV.", "The remaining notes are on the crystal's structure and ground state.", "The Ru ions lie on a symmetry axis and, by a rough count from the net moment, may have their d level partly filled. Uniform strains that split it led to no clearly lower state, but no run started from a Jahn–Teller distortion that alternates from ion to ion. So r²SCAN could have missed a gap that needs such a distortion, or an order of the orbitals or charges.", "The ground state's Fermi level lies about 0.1 eV below a gap of about 1.1 eV, with 1 hole between them for every 19 atoms.", "The ground state leaves out spin–orbit coupling, which is strong on Ru, and can change or remove the moments, and with them the order and any gap."]}, "run_times": {"this_property": ["Our DFT code, r²SCAN single point with density of states (19 atoms, 6×6×6 k-mesh, 11×11×11 k-mesh for the density of states, spin-polarised): 99 s on 16 vCPUs (AMD EPYC)."]}}